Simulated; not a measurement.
{"reaction": "Si(CH3)3(OCH3) + Si(OCH3)(OSiH3)3 → Si(CH3)3(OSi(OSiH3)3) + CH3OCH3", "site": "Si(OCH3)(OSiH3)3 stands for a methoxy group. The surface is silica.", "what": "Exchange. It breaks Si–O and C–O, and makes Si–O and C–O.", "about": "In area-selective deposition, unwanted growth often starts at a few sites or flaws of the surface that should stay bare. This is one first reaction at such a site, of a precursor, a fragment of one, an inhibitor, a co-reactant or a by-product. The second reactant is a small molecule that stands for one site of a surface, and its other groups only cap the bonds that would go on into the solid. It's free in the gas, so it lacks the solid's stiffness, crowding and neighbouring sites, and a cap that bends round and binds can set a value or a trend. Each molecule is taken as a monomer, though some dimerise, as many of Al's do. The entropies and rates are those of two free molecules, so they don't give a chance of sticking to a surface. The reaction was listed by rule, so the same pair may react faster in another way, and its molecules may never have been made. A complex may be held by a cap, and needn't be the lowest. Formulas show which atoms were joined at the start, and no multiple bonds.", "method": {"program": "PySCF 2.15.1, in Gaussian basis sets with density fitting. Elements beyond Kr have scalar-relativistic core potentials, and lighter ones no relativity.", "search": "The learned potential OrbMol-v2 searched each molecule's shapes, conformers and spins. It sought the path from random guesses with the bonds half made, and by drawing the free molecules together, and followed each saddle down on both sides. Isomers of one complex are taken to interconvert freely.", "structures": "The lowest few forms of each molecule and the lowest path's saddles were relaxed in ωB97X-D3(BJ), in def2-TZVP with def2-SVP on C and H. So were that path's intermediates, and the reactants' complex and the deepest one where the potential binds them by over 34 kJ/mol, in one whole spin. That functional also gave the harmonic vibrations (by finite differences), the dipoles, the Mayer bond orders and the Hirshfeld charges, whose free atoms are spherical, spin-restricted Hartree–Fock ones.", "energies": "Single points on those structures in def2-TZVPD, with no counterpoise correction. ωB97M-V is the main method, and each molecule has the spin that is lowest in it. Open shells are unrestricted, and so is a singlet saddle, pair's complex or molecule with a partly filled d shell, where ωB97X-D3(BJ) finds that lower. Those states were tested for stability only in that functional, from which the others start. The d⁰ molecules of Cr, Ru and Os were tested too, unless a doubt says otherwise, but are taken as open shells only where all four functionals prefer that by 8 kJ/mol or more, since exact exchange favours it. Other singlet molecules are restricted and untested. r²SCAN has no exact exchange, and usually puts barriers too low. Spin–orbit coupling is left out, but for the levels of free O, OH and halogen atoms, which are from separate first-order PBE0 runs in our DFT code.", "thermal_terms": "Ideal gases at 1 bar, of rigid rotors with unscaled harmonic vibrations, each in one conformer. The entropy of modes under about 100 cm⁻¹ is damped by Grimme's formula. All the methods share these terms.", "rates": "Transition-state theory from the free reactants over each saddle, with Eckart's tunnelling. That is in series with their meeting, as hard spheres 5 Å across, and with the products' parting, by detailed balance with such a meeting (or for a single product, with its falling apart at kT/h). They're forward rates, in the limit of high pressure, with any complex in a steady state. An error of 10 kJ/mol changes one eightfold at 300 °C. The shared entropies' error can be tenfold too, and isn't in the spread."}, "known_errors": ["Against measurements on small molecules, ωB97M-V missed three of our five marks. Its reaction enthalpies are off by 7 kJ/mol on average (8%) in 27 cases with no transition metal, which passed, and by 20 (24%) in 14 with one, which missed. Its 16 rates of abstraction are off threefold on average, which passed. Its 12 other rates are off twentyfold, and their changes between like cases by 106%, which missed. The worst are its only two of transition metals: Ti(NMe2)4 with NH3 is ten million times too slow, for no known reason, and Fe(CO)4 with H2, which changes spin, 20,000 times too fast. Its 20 activation energies are off by 7 kJ/mol (42%), which missed. In that order CCSD(T), which lacks that Ti case, is off by 6%, 16%, elevenfold, eightfold and 21%. Four more cases have no calculated rate. Nearly all the rates are of silanes and germanes, and none is of Mo, W, Ru, Rh or Ir, nor of an exchange between centres, a silylation, an addition to an oxo or a transfer of O.", "In 47 random cases with a rate, most of them small, a separate search from other random starts gave one over ten times higher in 1 (2%), by 300,000 times, and over ten times lower in 2.", "DFT refines only the potential's lowest saddle for a stage, unless that fails. ", "No site's model was checked against a measurement on a surface. So a small difference between two sites may be chance."], "molecules": {"Si(CH3)3(OCH3)": {"spin": "singlet", "reacting_bonds": ["Si–O 1.66 Å, order 1.12"], "charges_e": ["Si +0.43"], "dipole_D": 1.14, "symmetry_number": 1}, "Si(OCH3)(OSiH3)3": {"spin": "singlet", "reacting_bonds": ["C–O 1.42 Å, order 0.87"], "charges_e": ["C -0.02"], "dipole_D": 1.13, "symmetry_number": 1}, "Si(CH3)3(OSi(OSiH3)3)": {"spin": "singlet", "reacting_bonds": ["Si–O 1.66 Å, order 1.03"], "charges_e": ["Si +0.46"], "dipole_D": 1.66, "symmetry_number": 1}, "CH3OCH3": {"spin": "singlet", "reacting_bonds": ["C–O 1.41 Å, order 0.94"], "charges_e": ["C -0.04"], "dipole_D": 1.42, "symmetry_number": 2}}, "reaction_enthalpy_at_298_K_kJ_mol": {"ωB97M-V": -41.8, "PW6B95-D3(BJ)": -44.9, "PBE0-D3(BJ)": -44.5, "r²SCAN-D4": -43.2, "range": "3.1 kJ/mol, 7% of their mean size", "signs": "agree"}, "of_which_zero_point_kJ_mol": 1.8, "reaction_entropy_at_298_K_J_mol_K": -43.5, "ωB97M-V_reaction_free_energy_at_1_bar_kJ_mol": {"100 °C": -25.8, "200 °C": -21.8, "300 °C": -17.9, "400 °C": -14.0}, "paths": [{"whole_spin": "singlet", "tries": 224, "path": "The lowest found. A lower one may exist.", "stages": [{"saddle_between": "the reactants' complex and the products' complex, by descents on the potential, whose saddle is like this one", "imaginary_mode_cm-1": "665i", "enthalpy_over_the_free_reactants_at_298_K_kJ_mol": {"ωB97M-V": 295.9, "PW6B95-D3(BJ)": 292.1, "PBE0-D3(BJ)": 300.6, "r²SCAN-D4": 283.2, "range": "17.4 kJ/mol, 6% of their mean size", "signs": "agree"}, "of_which_zero_point_kJ_mol": 2.9, "entropy_at_298_K_J_mol_K": -226.9, "parting": ["Si–O 1.76 Å, order 0.72", "C–O 2.00 Å, order 0.33"], "forming": ["Si–O 2.03 Å, order 0.41", "C–O 1.98 Å, order 0.34"], "charge_on_the_first_reactants_atoms_e": -0.01, "structure_Å": "C 0.00 0.00 0.00; H -0.21 0.58 0.92; H 0.71 0.57 -0.62; H -0.94 -0.12 -0.55; O 0.52 -1.25 0.39; Si 1.15 -2.52 -0.66; C 0.16 -4.11 -0.78; H -0.13 -4.34 -1.82; H -0.78 -3.99 -0.20; H 0.68 -4.99 -0.37; C 3.01 -2.54 -0.93; H 3.46 -1.72 -0.35; H 3.46 -3.47 -0.57; H 3.27 -2.40 -1.99; C 0.58 -1.70 -2.30; H -0.51 -1.58 -2.39; H 0.89 -2.38 -3.12; H 1.05 -0.73 -2.51; C 1.09 -1.37 2.28; H 1.10 -0.28 2.12; H 1.99 -1.69 2.81; H 0.16 -1.76 2.68; O 1.54 -3.04 1.27; Si 2.03 -4.33 2.07; O 0.80 -5.30 2.55; Si -0.83 -5.25 2.62; H -1.42 -6.10 1.55; H -1.26 -5.76 3.94; H -1.32 -3.85 2.46; O 2.82 -3.82 3.41; Si 3.63 -4.60 4.61; H 2.88 -4.45 5.88; H 3.77 -6.04 4.29; H 4.97 -3.99 4.75; O 3.04 -5.28 1.20; Si 3.03 -6.86 0.77; H 1.75 -7.22 0.10; H 3.21 -7.73 1.96; H 4.15 -7.07 -0.18"}]}], "rates": {"°C": [100, 200, 300, 400], "log10_rate_constant_cm3_per_molecule_and_s": {"ωB97M-V": [-59.6, -50.7, -44.9, -40.7], "PW6B95-D3(BJ)": [-59.1, -50.3, -44.5, -40.4], "PBE0-D3(BJ)": [-60.2, -51.2, -45.3, -41.1], "r²SCAN-D4": [-57.8, -49.3, -43.7, -39.7], "range": [2.4, 1.9, 1.6, 1.4]}, "ωB97M-V_log10_chance_per_collision": [-50.0, -41.2, -35.4, -31.3], "ωB97M-V_limited_at_300_°C_by": "a saddle", "ωB97M-V_tunnelling_factor_at_the_highest_saddle": [1.3, 1.2, 1.1, 1.1]}, "run_times": ["search over shapes, conformers and spins, with the learned potential OrbMol-v2, 3 runs (9 to 21 atoms): 18 to 102 s each on 4 vCPUs (AMD EPYC).", "ωB97X-D3(BJ) relaxations and vibrations, and single points in four functionals, in PySCF (18 atoms): 464 s on 8 vCPUs (AMD EPYC).", "ωB97X-D3(BJ) relaxations and vibrations, and single points in four functionals, in PySCF (21 atoms): 1,387 s on 16 vCPUs (AMD EPYC).", "search over shapes, conformers and spins, with the learned potential OrbMol-v2 (30 atoms): 91 s on 16 vCPUs (Intel Xeon).", "ωB97X-D3(BJ) relaxations and vibrations, and single points in four functionals, in PySCF (30 atoms): 2,949 s on 32 vCPUs (AMD EPYC).", "ωB97X-D3(BJ) relaxations and vibrations, and single points in four functionals, in PySCF (9 atoms): 139 s on 4 vCPUs (AMD EPYC).", "search for a reaction's path, with the learned potential OrbMol-v2, 2 runs (39 atoms): 2,628 to 2,663 s each on 16 vCPUs (AMD EPYC).", "ωB97X-D3(BJ) saddle search and vibrations, and single points in four functionals, in PySCF (39 atoms): 8,159 s on 32 vCPUs (AMD EPYC)."]}